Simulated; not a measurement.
{"series": "Defects on a site of Si in silicon, at the charge -2", "what_changes": "the guest", "about": "These values are gathered from the members' own records, and the series may have further members that aren't given here. A pair of members is compared in the methods that have both. The methods disagree on it if two put it in opposite orders, each by more than any stated margin, and it's otherwise too close to tell if one is within that margin. Signs are counted likewise. A percentage is null where the mean size is within the margin. Agreement between methods doesn't show that they're right.", "quantities": [{"quantity": "the relaxation volume with the Fermi level tied to the valence band's edge, in Å³", "methods_and_checks": ["Plane-wave PAW DFT, from supercells' stresses, with each method on its own lattice. Against measurements, and as a share of their mean size, HSE06 missed the volumes of 12 dopants in Si, Ge, GaAs and diamond by 20% on average, the pressure shifts of 16 levels in Si, Ge, GaAs and InP by 19%, and the traceless dipoles of 6 defects in Si and diamond by 26%, with every clear sign right. Most of those levels' shifts are largely the band's own. No other host was checked, and so no oxide or nitride."], "members": [{"member": "Ag on a site of Si", "HSE06": 4.4, "DD-r²SCAN": 4.1, "r²SCAN": 4.0}, {"member": "Be on a site of Si", "HSE06": -7.5, "DD-r²SCAN": -7.3, "r²SCAN": -7.4}, {"member": "Cd on a site of Si", "HSE06": 9.8, "DD-r²SCAN": 9.5, "r²SCAN": 9.4}, {"member": "Co on a site of Si", "HSE06": -0.2, "DD-r²SCAN": -2.5, "r²SCAN": -4.5, "HSEsol": -1.7}, {"member": "Cu on a site of Si", "HSE06": -3.1, "DD-r²SCAN": -3.9, "r²SCAN": -4.1}, {"member": "Mg on a site of Si", "HSE06": 10.7, "DD-r²SCAN": 10.7, "r²SCAN": 10.6}, {"member": "Mn on a site of Si", "HSE06": 7.0, "DD-r²SCAN": 5.9, "r²SCAN": 4.7}, {"member": "Ni on a site of Si", "HSE06": -5.0, "DD-r²SCAN": -6.2, "r²SCAN": -7.0}, {"member": "Zn on a site of Si", "HSE06": 2.2, "DD-r²SCAN": 1.3, "r²SCAN": 1.0}], "agreement": {"margin": 0.7, "all methods": {"on_each_member's_sign": {"agree": 8, "disagree": 0, "too_close_to_tell": 1}, "on_each_pair's_order": {"agree": 33, "disagree": 0, "too_close_to_tell": 3}}, "DD-r²SCAN against HSE06": {"on_each_member's_sign": {"agree": 8, "disagree": 0, "too_close_to_tell": 1}, "on_each_pair's_order": {"agree": 36, "disagree": 0}, "mean_difference": -0.744, "mean_absolute_difference_as_percent_of_the_mean_size": 14.2, "mean_absolute_difference_in_changes_between_members_as_percent_of_their_mean_size": 11.1}, "r²SCAN against HSE06": {"on_each_member's_sign": {"agree": 8, "disagree": 0, "too_close_to_tell": 1}, "on_each_pair's_order": {"agree": 33, "disagree": 0, "too_close_to_tell": 3}, "mean_difference": -1.29, "mean_absolute_difference_as_percent_of_the_mean_size": 23.6, "mean_absolute_difference_in_changes_between_members_as_percent_of_their_mean_size": 19.9}}}]}